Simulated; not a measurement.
{"material": "Fd-3m ZrMo₂(100) on P6₃mc GaN(11-20)", "family": "metals on semiconductors and insulators", "design": {"substrate": "GaN", "film": "ZrMo2", "fit": 1}, "method": "One abrupt interface between two stoichiometric slabs in vacuum, at 0 K, with the film strained to the substrate. Indices are on the axes of each space group's standard setting. Each crystal was relaxed beforehand in r²SCAN+rVV10 in VASP. The learned potential PET-MAD ranked its faces and endings, and with D3 chose the arrangement, and but for magnetic metals and some other magnets set the film's thinning and inner displacements and each slab's far face, which DFT holds as they are. r²SCAN+rVV10 in our DFT code (PAW, 480 eV, dipole correction) relaxed up to 6 Å on each side of the interface, and the same atoms of each slab alone, for up to three pairs of endings. The values are those of the pair with the highest work of separation less the cost of its two cuts, which is the potential's less what the bare slabs gain in DFT. Band edges are those of the unstrained bulk crystals in HSE06, plus any spin–orbit shift from r²SCAN in VASP, lined up by the atoms' potentials in each slab's middle, and followed to the interface along any field there.", "check_against_measurements": {"summary": "The barriers were compared with published measurements on 249 pairs, whatever face was measured and with a pair's two barriers related by its measured gap, and were 0.45 eV off for electrons and 0.53 for holes (root mean square), with the largest misses on wide gaps. Their differences between two substrates under one metal beat predicting none, though for electrons only narrowly without the gaps of over 5 eV, but those between two metals on one substrate didn't: they were 0.44 eV off against 0.38, though 70% of those measured at 0.2 eV or more had the right sign. The works were compared with those of 62 pairs, mostly from liquid drops on ceramics or glass and then raised by 28% (the median by which the solid metals' calculated surface energies exceed their liquids' measured surface tensions), and were 0.76 J/m² too high on average, most of all on nitrides, SiC and diamond, and their differences were worse than predicting none (1.04 against 0.54 J/m²). The dipole is unchecked. Where two metals' barriers were calculated to differ by 0.65 eV or more, the measured difference was typically a third of that, so a ranking of metals is the calculation's, and may not hold in real contacts. The 25 electron barriers that were calculated at 0.6 eV or less, with 1.5 eV or more for holes, were 0.5 eV too low on average. About a fifth of the library was added after this comparison: most of its magnets, ordered alloys and semimetals, every crystal of over 24 atoms, and those with Pr, Nd or a noble gas. Eleven electron barriers with those metals, seven of them Cr's, were then 0.77 eV off, or 0.43 without Cr on BN, which was 2.2 eV too low. Three more were stopped unfinished.", "properties": {"electron barrier": {"bar": "missed, with an error in a change of substrate of 0.63 eV, against a bar of 0.40 and 1.31 for predicting no change", "least_change_taken_as_resolved": "0.65 eV"}, "hole barrier": {"bar": "missed, with an error in a change of substrate of 0.80 eV, against a bar of 0.40 and 1.71 for predicting no change", "least_change_taken_as_resolved": "0.8 eV"}}, "failed": {"a barrier's change between two metals on one substrate": "an error of 0.44 eV, against a bar of 0.40 and 0.38 for predicting no change", "work of separation": "an error in a change of 1.04 J/m², against a bar of 0.45 and 0.54 for predicting no change"}}, "known_limit": "Against measurements of liquid metals on crystals with a gap, this method's works of separation did worse than predicting no change. They are those of ideal, clean faces, and can be many times the measured ones, above all on diamond, SiC and nitrides.", "warnings": ["Nothing tests how far the two crystals would react in time, or whether this interface could be grown. Other faces, endings or oxygen contents can give very different values."], "substrate": {"formula": "GaN", "space_group": "P6_3mc", "lattice_lengths_A": [3.182, 3.182, 5.183], "face": "(11-20)", "cells_in_the_ending": 1, "outer_planes_before_relaxing": "Ga₂N₂, Ga₂N₂ at 1.6 Å", "on_the_relaxed_bare_face": "each element's outermost atom lies at a depth of 0.0 Å for N and 0.2 Å for Ga", "hse06_gap_eV": 3.2, "r2scan_rvv10_gap_without_spin_orbit_coupling_eV": 2.32, "spin_orbit_coupling_included": true, "bare_ionisation_energy_eV": 6.63, "bare_electron_affinity_eV": 3.43}, "film": {"formula": "ZrMo2", "space_group": "Fd-3m", "lattice_lengths_A": [7.587, 7.587, 7.587], "face": "(100)", "cells_in_the_ending": 1, "outer_planes_before_relaxing": "Zr, Mo₂ at 0.9 Å, Zr at 1.9 Å, Mo₂ at 2.8 Å", "on_the_relaxed_bare_face": "each element's outermost atom lies at a depth of 0.0 Å for Zr and 0.8 Å for Mo", "note": "The lattice lengths are the unstrained crystal's, and the bare levels the strained film's.", "bare_work_function_eV": 3.55}, "fit": "1 cell of ZrMo₂(100) on 1 of GaN(11-20), with [01-1] along [0001], in 28.6 Å² and 69 atoms; the film is strained by +2.7% and −3.4% in the plane and +0.3% along its normal", "values": {"electron_barrier_eV": 1.03, "hole_barrier_eV": 2.17, "work_of_separation_J_per_m2": 3.5, "shortest_distance_across_A": 2.02, "interface_dipole_eV": -0.91}, "standard_errors": {"work_of_separation_J_per_m2": 0.09, "electron_barrier_eV": 0.09, "hole_barrier_eV": 0.09, "interface_dipole_eV": 0.25, "shortest_distance_across_A": 0.02}, "definitions": {"electron_barrier_eV": "The substrate's conduction edge less the Fermi level.", "hole_barrier_eV": "The Fermi level less the substrate's valence edge.", "work_of_separation_J_per_m2": "The energy to part the interface into two relaxed slabs, with the film still strained.", "shortest_distance_across_A": "The shortest distance between an atom of the substrate and one of the film.", "interface_dipole_eV": "How far joining raises the film's levels against the substrate's, from where a common vacuum level puts them.", "standard_errors": "Rough allowances for tied endings, a field in a slab, charge in r²SCAN's bands or a semimetal's gap on the k-mesh. They aren't statistical, and leave out the method's own error."}, "search": ["the learned potential PET-MAD, with D3's dispersion, relaxed 32 placings of 2 pairs of endings, and has a work of separation of 3.39 J/m² for this one", "GaN ends, before relaxing and in one cell of its face, in Ga₂N₂, Ga₂N₂ at 1.6 Å", "ZrMo₂ ends, before relaxing and in one cell of its face, in Zr, Mo₂ at 0.9 Å, Zr at 1.9 Å, Mo₂ at 2.8 Å"], "other_endings": ["in the same DFT with ZrMo₂ ending in Mo₂, Zr at 0.9 Å, Mo₂ at 1.9 Å, Zr at 2.8 Å, which ranks 0.16 J/m² behind: electron barrier 0.85 eV, hole barrier 2.35 eV, dipole −0.41 eV and work of separation 3.32 J/m², with a bare work function of 3.87 eV for ZrMo₂ and Mo–N nearest across (its joined cell's furthest atom, of Mo, moved 0.48 Å)", "another pair of endings ties with the first, in this ranking or in the potential's alone, so its values could have come first"], "bonding": "shortest distance across 2.02 Å (Mo–N, the film's atom first); contacts within 1.17 times their covalent radii and 0.7 Å of both atoms' shortest: Mo–N 3.5 per nm² at 2.02 Å, Zr–N 3.5 per nm² at 2.07 Å, Mo–Ga 3.5 per nm² at 2.67 Å, Zr–Ga 3.5 per nm² at 3.24 Å", "structure": {"cell_A": [[5.183, 0.0, 0.0], [0.0, 5.512, 0.0], [0.0, 0.0, 44.8]], "symbols": "Ga Ga N N Ga Ga N N Ga Ga N N Ga Ga N N Ga Ga N N Ga Ga N N Ga Ga N N Ga Ga N N Ga Ga N N Ga Ga N N Ga Ga N N Ga Ga N N Mo Mo Zr Mo Mo Zr Mo Mo Zr Mo Mo Zr Mo Mo Zr Mo Mo Zr Mo Mo Zr", "substrate_atoms": 48, "positions_from_the_learned_potential_A": [[5.06, 0.73, 7.11], [2.46, 4.78, 7.11], [3.25, 0.93, 6.88], [0.66, 4.57, 6.88], [5.18, 3.65, 8.43], [2.59, 1.86, 8.43], [3.23, 3.68, 8.47], [0.64, 1.84, 8.47], [5.18, 0.91, 10.08], [2.59, 4.6, 10.08], [3.22, 0.93, 10.06], [0.63, 4.58, 10.06], [5.18, 3.67, 11.65], [2.59, 1.84, 11.65], [3.23, 3.67, 11.65], [0.64, 1.84, 11.65], [5.18, 0.92, 13.24], [2.59, 4.59, 13.24], [3.23, 0.92, 13.24], [0.64, 4.59, 13.24], [5.18, 3.67, 14.83], [2.59, 1.84, 14.83], [3.23, 3.67, 14.83], [0.64, 1.84, 14.83], [5.18, 0.92, 16.42], [2.59, 4.59, 16.42], [3.23, 0.92, 16.42], [0.64, 4.59, 16.42], [5.18, 3.67, 18.01], [2.59, 1.84, 18.01], [3.23, 3.67, 18.01], [0.64, 1.84, 18.01], [5.18, 0.92, 19.6], [2.59, 4.6, 19.57], [3.23, 0.92, 19.6], [0.64, 4.6, 19.62], [5.18, 3.67, 21.21], [2.59, 1.84, 21.16], [3.23, 3.67, 21.14], [0.64, 1.84, 21.21], [0.01, 0.92, 22.81], [2.58, 4.59, 22.69], [3.24, 0.9, 22.74], [0.64, 4.59, 22.83], [0.0, 3.73, 24.49], [2.65, 1.77, 24.33], [3.27, 3.63, 24.19], [0.67, 1.84, 24.39], [1.09, 4.4, 37.92], [3.94, 4.4, 37.76], [5.05, 1.64, 37.09], [2.42, 0.27, 36.16], [2.43, 3.01, 36.16], [5.04, 4.39, 35.18], [3.73, 1.64, 34.29], [1.14, 1.64, 34.28], [2.43, 4.4, 33.31], [5.01, 3.01, 32.37], [5.01, 0.26, 32.37], [2.42, 1.64, 31.42], [1.14, 4.4, 30.45], [3.73, 4.39, 30.51], [5.0, 1.64, 29.53], [2.39, 0.28, 28.6], [2.38, 3.02, 28.59], [5.02, 4.39, 27.67], [3.63, 1.6, 26.87], [0.89, 1.66, 26.43], [2.49, 4.44, 25.93]], "relaxed_positions_A": [[5.06, 0.73, 7.11], [2.46, 4.78, 7.11], [3.25, 0.93, 6.88], [0.66, 4.57, 6.88], [5.18, 3.65, 8.43], [2.59, 1.86, 8.43], [3.23, 3.68, 8.47], [0.64, 1.84, 8.47], [5.18, 0.91, 10.08], [2.59, 4.6, 10.08], [3.22, 0.93, 10.06], [0.63, 4.58, 10.06], [5.18, 3.67, 11.65], [2.59, 1.84, 11.65], [3.23, 3.67, 11.65], [0.64, 1.84, 11.65], [5.18, 0.92, 13.24], [2.59, 4.59, 13.24], [3.23, 0.92, 13.24], [0.64, 4.59, 13.24], [5.18, 3.67, 14.83], [2.59, 1.84, 14.83], [3.23, 3.67, 14.83], [0.64, 1.84, 14.83], [5.18, 0.92, 16.42], [2.59, 4.59, 16.42], [3.23, 0.92, 16.42], [0.64, 4.59, 16.42], [5.18, 3.67, 18.01], [2.59, 1.84, 18.01], [3.23, 3.67, 18.01], [0.64, 1.84, 18.01], [5.19, 0.92, 19.61], [2.59, 4.6, 19.58], [3.24, 0.92, 19.6], [0.64, 4.59, 19.62], [5.19, 3.67, 21.22], [2.6, 1.85, 21.18], [3.24, 3.67, 21.14], [0.65, 1.84, 21.21], [0.03, 0.92, 22.81], [2.6, 4.6, 22.7], [3.27, 0.9, 22.73], [0.66, 4.6, 22.83], [0.0, 3.75, 24.52], [2.7, 1.74, 24.37], [3.28, 3.64, 24.2], [0.71, 1.84, 24.37], [1.02, 4.38, 37.94], [3.87, 4.37, 37.78], [4.98, 1.62, 37.11], [2.36, 0.24, 36.18], [2.36, 2.99, 36.18], [4.97, 4.37, 35.2], [3.67, 1.62, 34.31], [1.07, 1.62, 34.3], [2.36, 4.37, 33.33], [4.94, 2.99, 32.39], [4.94, 0.24, 32.39], [2.35, 1.62, 31.44], [1.06, 4.37, 30.48], [3.65, 4.37, 30.51], [4.95, 1.61, 29.54], [2.31, 0.24, 28.6], [2.31, 2.98, 28.58], [4.98, 4.36, 27.7], [3.59, 1.54, 26.88], [0.79, 1.65, 26.38], [2.46, 4.4, 25.94]], "largest_force_eV_per_A": 0.076}, "run_times": ["structure search with the learned potential PET-MAD and D3 (69 atoms): 171 s on 16 vCPUs (Intel Xeon).", "r²SCAN+rVV10 potentials and edges of a bulk crystal in our DFT code (4 atoms): 6 s on 16 vCPUs (Intel Xeon).", "HSE06 band edges of a bulk crystal in our DFT code (4 atoms): 9 s on 16 vCPUs (Intel Xeon).", "r²SCAN+rVV10 relaxation of a slab in our DFT code, 5 runs (21 to 69 atoms): 47 to 251 s each on 16 vCPUs (AMD EPYC, Intel Xeon).", "r²SCAN+rVV10 single point of a slab in our DFT code, 5 runs (21 to 69 atoms): 23 to 122 s each on 16 vCPUs (AMD EPYC, Intel Xeon)."]}